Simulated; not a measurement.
{"series": "Solutes and the host's own atoms diffusing along the Σ5 (310)[001] symmetric tilt boundary of Pt (fcc)", "what_changes": "the moving element", "about": "These values are gathered from the members' own records, and the series may have further members that aren't given here. A pair of members is compared in the methods that have both. The methods disagree on it if two put it in opposite orders, each by more than any stated margin, and it's otherwise too close to tell if one is within that margin. Signs are counted likewise. A percentage is null where the mean size is within the margin. Agreement between methods doesn't show that they're right.", "quantities": [{"quantity": "activation energy in the easiest direction, in eV", "methods_and_checks": ["Each activation energy counts from the lowest state in its own cell, so a boundary that binds the mover can have a higher one than the crystal and still carry more. H, B, C, N and O were made to travel only as interstitials. This sort missed its lab check, of activation energies in metals. Differences between guests in one metal were off by 0.41 eV, or 148% of their measured size. Differences between metals' self-diffusion were off by 0.50 eV, or 54% of their measured size. Most guests' measurements are of the triple product, which includes segregation, and were compared with the route's top over the guest in the perfect crystal. The median of three of our higher-energy boundaries stood for a polycrystal. Each was taken in its easiest direction, though a real polycrystal needs the harder ones too."]}, {"quantity": "activation energy in the easiest direction less the perfect crystal's, in eV", "methods_and_checks": ["Each activation energy counts from the lowest state in its own cell, so a boundary that binds the mover can have a higher one than the crystal and still carry more. H, B, C, N and O were made to travel only as interstitials. This sort missed its lab check, of activation energies in metals. Differences between guests in one metal were off by 0.41 eV, or 148% of their measured size. Differences between metals' self-diffusion were off by 0.50 eV, or 54% of their measured size. Most guests' measurements are of the triple product, which includes segregation, and were compared with the route's top over the guest in the perfect crystal. The median of three of our higher-energy boundaries stood for a polycrystal. Each was taken in its easiest direction, though a real polycrystal needs the harder ones too."]}]}